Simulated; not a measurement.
{"formula": "EuAcAl3O7", "space_group": "P2_1", "property": "magnetic ground state among collinear orders", "method": {"name": "r²SCAN", "program": "dft", "known_error": "On compounds whose moments are Eu's in our tests, it told rightly whether a magnet has a net moment or is an antiferromagnet in 40 of 65, gave a net moment to 25 of the 51 antiferromagnets, and gave moments to all 6 that have no magnetic order."}, "notes": ["The moments are spins alone, and a site's is that within a sphere whose radius is about 0.4 of its atom's shortest bond.", "The values with spin–orbit coupling rest on a further run, with no atom moved and the spins started along c. All the others leave it out.", "r²SCAN can make the volume of a compound of divalent Eu 5% too small.", "r²SCAN puts europium's filled 4f states too high, so the real gap may be much wider than r²SCAN's."], "caution": "Some of these results are doubtful; see the notes after them.", "structure": {"cell": {"a": 5.302, "b": 7.955, "c": 7.944, "beta": 90.35}, "sites": [["Eu", "2a", 0.0132, 0, 0.4185], ["Al", "2a", 0.4628, 0.4797, 0.8874], ["Al", "2a", 0.4653, 0.1943, 0.6025], ["Al", "2a", 0.4998, 0.3368, 0.2458], ["Ac", "2a", 0.0055, 0.6751, 0.0943], ["O", "2a", 0.2078, 0.6925, 0.3863], ["O", "2a", 0.2103, 0.9738, 0.1045], ["O", "2a", 0.3099, 0.4155, 0.0775], ["O", "2a", 0.3171, 0.675, 0.8451], ["O", "2a", 0.3177, 0.0058, 0.6746], ["O", "2a", 0.3235, 0.2444, 0.4078], ["O", "2a", 0.332, 0.342, 0.7405]], "relaxed_in": "r²SCAN", "starting_structure": "a guess, made by putting other elements into another crystal's structure, and relaxing or resizing it with learned potentials"}, "values": {"magnetic_order": "ferromagnetic", "kind_of_order_is_decided_in_this_method": false, "net_moment_μB_per_formula_unit": 7.0, "magnetisation_T": 0.49, "site_moments_μB": {"Eu": 6.74}, "with_spin_orbit": {"sizes_of_spin_moments_μB": {"Eu": 6.71}, "net_spin_moment_μB_per_formula_unit": 6.96}, "without_it_on_the_same_k_points": {"sizes_of_spin_moments_μB": {"Eu": 6.74}, "net_spin_moment_μB_per_formula_unit": 7.0}, "list_of_orders": [{"order": "parallel spins", "energy_meV_per_magnetic_atom": 0}, {"order": "spins opposed in none of the Eu–Eu pairs at 4.19 Å, none at 5.30 Å and all at 7.75 Å", "energy_meV_per_magnetic_atom": 0.2}, {"order": "spins opposed in none of the Eu–Eu pairs at 4.19 Å, all at 5.30 Å and all at 7.75 Å", "energy_meV_per_magnetic_atom": 0.2}, {"order": "spins opposed in none of the Eu–Eu pairs at 4.19 Å, all at 5.30 Å and none at 7.75 Å", "energy_meV_per_magnetic_atom": 0.4}, {"order": "spins opposed in all of the Eu–Eu pairs at 4.19 Å, all at 5.30 Å and none at 7.75 Å", "energy_meV_per_magnetic_atom": 1.5}]}, "ground_state": {"method": "r²SCAN", "program": "dft", "energy_above_hull_meV_per_atom": 0}, "notes_on_the_results": {"notes": ["By their coarse meshes of k-points, the list's energies can be several meV off.", "The magnetic order is undecided, since the lowest states are too close to rank with confidence. One of them has opposed spins and no net moment, and the values are for another.", "This is the lowest state found from ten collinear starts. The list's distances and energies, per Eu, are from rougher runs with fewer k-points, on the structure relaxed from parallel spins. With the full k-points, and relaxed only where that promised a gain, the best other state lies 0.2 meV per Eu higher. The list leaves out further states, from +0.9 up."]}}